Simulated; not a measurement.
{"step": "CH3NH* → CH2NH* + H*", "face": "NiSi(010)", "method": "r²SCAN+rVV10 single points in two plane-wave PAW programs, our DFT code and VASP 6.6.1 (at 600 eV, mostly on its GW or hard potentials, with real-space projectors and from a rough start in RPBE), on a saddle and the minima on its two sides, as rev-vdW-DF2 made them from a learned potential's path. They share the slab of 80 atoms, the k-mesh and the smearing. Both values are without spin, so that they can be compared. rev-vdW-DF2 found no moment at the saddle, though r²SCAN may have a lower, magnetic state. The minima needn't be the lowest states of the reactants and products, and a star marks what is adsorbed. This tests the programs, and says nothing of the functional's own error.", "bonded": {"before": "N to 1 Si", "top": "H to 1 Si; N to 1 Si", "after": "H to 1 Si; N to 1 Si"}, "top_above_the_minimum_before_it_eV": {"our DFT code": 0.526, "VASP": 0.516, "difference": "0.010 eV, 1.9% of their mean size"}, "top_above_the_minimum_after_it_eV": {"our DFT code": 0.017, "VASP": 0.018, "difference": "0.001 eV, of values near zero"}, "run_times": ["r²SCAN+rVV10 single point on a slab in our DFT code, with a search for lower electronic states, 3 runs (86 atoms): 135 to 307 s each on 16 vCPUs (AMD EPYC, Intel Xeon)."]}